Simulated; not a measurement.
{"series": "Adsorption of the fluorocarbons on bare β-Si₃N₄(0001)", "what_changes": "the carbon frame", "about": "These values are gathered from the members' own records, and the series may have further members that aren't given here. A pair of members is compared in the methods that have both. The methods disagree on it if two put it in opposite orders, each by more than any stated margin, and it's otherwise too close to tell if one is within that margin. Signs are counted likewise. A percentage is null where the mean size is within the margin. Agreement between methods doesn't show that they're right.", "quantities": [{"quantity": "adsorption energy, in eV", "methods_and_checks": ["Plane-wave PAW DFT, with one adsorbate in a periodic slab's cell. A learned potential proposed the poses, r²SCAN+rVV10 relaxed the best, and the other functionals took its lowest structure, which they relaxed again on metals and left as it was elsewhere, so another form may be lower in them. Each value is for the lowest structure found in which the adsorbate stays whole, counted from the clean slab and the free adsorbate, and is negative for binding. A member that reacted in every start, or in effect in its lowest structure, is missing. Reactions weren't searched for and no barrier was calculated, so a member with no remark on a lower product may be only metastable too. Members can also differ in their cell, as each one's coverage shows, and unlike surfaces in their slab's thickness and in how fully they're ended."], "members": [{"member": "CF4", "note": "0.7 per nm²; F bonded to the surface's Si at 1.96 Å; counted from a metastable form of the clean slab; the search also met a lower product of a reaction, at -5.69 eV in r²SCAN+rVV10; its class is unchecked against measurements", "r²SCAN+rVV10": -0.42, "rev-vdW-DF2": -0.23, "RPBE-D3": -0.06, "HSE06-D3": -0.27, "ωB97M-V": -0.42}, {"member": "C4F6", "note": "0.7 per nm²; C bonded to the surface's N at 1.43 Å; counted from a metastable form of the clean slab; the search also met a lower product of a reaction, at -7.96 eV in r²SCAN+rVV10; its class is unchecked against measurements", "r²SCAN+rVV10": -3.08, "rev-vdW-DF2": -2.68, "RPBE-D3": -2.18, "HSE06-D3": -2.98, "ωB97M-V": -3.21}, {"member": "C4F8", "note": "0.7 per nm²; F bonded to the surface's Si at 1.95 Å; counted from a metastable form of the clean slab; the search also met a lower product of a reaction, at -7.65 eV in r²SCAN+rVV10; its class is unchecked against measurements", "r²SCAN+rVV10": -0.66, "rev-vdW-DF2": -0.43, "RPBE-D3": -0.24, "HSE06-D3": -0.51, "ωB97M-V": -0.7}], "agreement": {"margin": 0.05, "all methods": {"on_each_member's_sign": {"agree": 3, "disagree": 0}, "on_each_pair's_order": {"agree": 3, "disagree": 0}}, "rev-vdW-DF2 against r²SCAN+rVV10": {"on_each_member's_sign": {"agree": 3, "disagree": 0}, "on_each_pair's_order": {"agree": 3, "disagree": 0}, "mean_difference": 0.273, "mean_absolute_difference_as_percent_of_the_mean_size": 19.7, "mean_absolute_difference_in_changes_between_members_as_percent_of_their_mean_size": 7.9}, "RPBE-D3 against r²SCAN+rVV10": {"on_each_member's_sign": {"agree": 3, "disagree": 0}, "on_each_pair's_order": {"agree": 3, "disagree": 0}, "mean_difference": 0.56, "mean_absolute_difference_as_percent_of_the_mean_size": 40.4, "mean_absolute_difference_in_changes_between_members_as_percent_of_their_mean_size": 20.3}, "HSE06-D3 against r²SCAN+rVV10": {"on_each_member's_sign": {"agree": 3, "disagree": 0}, "on_each_pair's_order": {"agree": 3, "disagree": 0}, "mean_difference": 0.133, "mean_absolute_difference_as_percent_of_the_mean_size": 9.6, "mean_absolute_difference_in_changes_between_members_as_percent_of_their_mean_size": 1.9}, "ωB97M-V against r²SCAN+rVV10": {"on_each_member's_sign": {"agree": 3, "disagree": 0}, "on_each_pair's_order": {"agree": 3, "disagree": 0}, "mean_difference": -0.0567, "mean_absolute_difference_as_percent_of_the_mean_size": 4.1, "mean_absolute_difference_in_changes_between_members_as_percent_of_their_mean_size": 4.9}}}]}